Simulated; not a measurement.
{"material": "P4₂/mnm MgF₂(100) on Pnma BaSi₂O₅(100)", "family": "junctions of semiconductors and insulators", "design": {"substrate": "BaSi2O5", "film": "MgF2", "fit": 1}, "method": "One abrupt interface between two stoichiometric slabs in vacuum, at 0 K, with the film strained to the substrate. Indices are on the axes of each space group's standard setting. Each crystal was relaxed beforehand in r²SCAN+rVV10 in VASP. The learned potential PET-MAD ranked its faces and endings, and with D3 chose the arrangement, and but for magnetic metals and some other magnets set the film's thinning and inner displacements and each slab's far face, which DFT holds as they are. r²SCAN+rVV10 in our DFT code (PAW, 480 eV, dipole correction) relaxed up to 6 Å on each side of the interface, and the same atoms of each slab alone, for up to three pairs of endings. The values are those of the pair with the highest work of separation less the cost of its two cuts, which is the potential's less what the bare slabs gain in DFT. Band edges are those of the unstrained bulk crystals in HSE06, plus any spin–orbit shift from r²SCAN in VASP, lined up by the atoms' potentials in each slab's middle, and followed to the interface along any field there.", "check_against_measurements": {"summary": "The valence offsets were compared with published measurements on 103 pairs, whatever face was measured, and the conduction offsets on 40, many of them derived from measured gaps. They were 0.91 and 0.93 eV off (root mean square). Half of the valence offsets were within 0.38 eV, but 19 missed by over 1 eV, and the worst by 3.9 eV. Sorted afterwards, those with a face that is said to be made neutral by a partly filled plane, or with a warning of a field, did no better than predicting no change, and those with a gap of over 6 eV were about 1.2 eV off. The work and the dipole are unchecked. About a fifth of the library was added after this comparison: most of its magnets, ordered alloys and semimetals, every crystal of over 24 atoms, and those with Pr, Nd or a noble gas.", "properties": {"valence offset": {"bar": "missed, with a mean error in a change of 0.92 eV, against a bar of 0.35 and 1.76 for predicting no change", "least_change_taken_as_resolved": "0.95 eV"}, "conduction offset": {"bar": "missed, with a mean error in a change of 0.70 eV, against a bar of 0.35 and 1.42 for predicting no change", "least_change_taken_as_resolved": "0.95 eV"}}}, "warnings": ["Only those faces of BaSi₂O₅ that have small cells were tried, so it may have one of lower energy.", "Nothing tests how far the two crystals would react in time, or whether this interface could be grown. Other faces, endings or oxygen contents can give very different values."], "substrate": {"formula": "BaSi2O5", "space_group": "Pnma", "lattice_lengths_A": [13.518, 7.658, 4.581], "face": "(100)", "cells_in_the_ending": 1, "outer_planes_before_relaxing": "Ba, O₂ at 0.6 Å, Si₂O at 1.8 Å, O₂ at 2.4 Å", "on_the_relaxed_bare_face": "each element's outermost atom lies at a depth of 0.0 Å for Ba, 0.3 Å for O and 1.6 Å for Si", "hse06_gap_eV": 6.68, "r2scan_rvv10_gap_without_spin_orbit_coupling_eV": 5.45, "spin_orbit_coupling_included": true, "bare_ionisation_energy_eV": 6.08, "bare_electron_affinity_eV": -0.61}, "film": {"formula": "MgF2", "space_group": "P4_2/mnm", "lattice_lengths_A": [4.586, 4.586, 3.027], "face": "(100)", "cells_in_the_ending": 1, "outer_planes_before_relaxing": "F, Mg at 0.9 Å, F at 1.8 Å, F at 2.3 Å", "on_the_relaxed_bare_face": "each element's outermost atom lies at a depth of 0.0 Å for F and 0.9 Å for Mg", "note": "The lattice lengths are the unstrained crystal's, and the bare levels the strained film's.", "hse06_gap_eV": 9.63, "r2scan_rvv10_gap_without_spin_orbit_coupling_eV": 8.14, "spin_orbit_coupling_included": false, "bare_ionisation_energy_eV": 11.53, "bare_electron_affinity_eV": 1.9}, "fit": "5 cells of MgF₂(100) on 2 of BaSi₂O₅(100), with [010] along [001], in 70.2 Å² and 216 atoms; the film is strained by +1.2% and −0.1% in the plane and −0.4% along its normal", "values": {"valence_offset_eV": -4.42, "conduction_offset_eV": -1.47, "work_of_separation_J_per_m2": 0.32, "shortest_distance_across_A": 2.56, "interface_dipole_eV": 1.04, "alignment": "staggered (type II), with the lower conduction edge in MgF₂ and the higher valence edge in BaSi₂O₅"}, "standard_errors": {}, "definitions": {"valence_offset_eV": "The film's valence edge less the substrate's.", "conduction_offset_eV": "The film's conduction edge less the substrate's.", "work_of_separation_J_per_m2": "The energy to part the interface into two relaxed slabs, with the film still strained.", "shortest_distance_across_A": "The shortest distance between an atom of the substrate and one of the film.", "interface_dipole_eV": "How far joining raises the film's levels against the substrate's, from where a common vacuum level puts them."}, "search": ["the learned potential PET-MAD, with D3's dispersion, relaxed 32 placings, and has a work of separation of 0.37 J/m² for this one", "BaSi₂O₅ ends, before relaxing and in one cell of its face, in Ba, O₂ at 0.6 Å, Si₂O at 1.8 Å, O₂ at 2.4 Å", "MgF₂ ends, before relaxing and in one cell of its face, in F, Mg at 0.9 Å, F at 1.8 Å, F at 2.3 Å"], "other_endings": [], "bonding": "shortest distance across 2.56 Å (F–Ba, the film's atom first); contacts within 1.17 times their covalent radii and 0.7 Å of both atoms' shortest: F–Ba 4.3 per nm² at 2.56–2.78 Å", "structure": {"cell_A": [[4.581, 0.0, 0.0], [0.0, 15.316, 0.0], [0.0, 0.0, 51.84]], "symbols": "Ba O O O Si Si O O O O Si Si O O O Ba Ba O O O Si Si O O O O Si Si O O O Ba Ba O O O Si Si O O O O Si Si O O O Ba Ba O O O Si Si O O O O Si Si O O O Ba Ba O O O Si Si O O O O Si Si O O O Ba Ba O O O Si Si O O O O Si Si O O O Ba F Mg F F Mg F F Mg F F Mg F F Mg F F Mg F F Mg F F Mg F F Mg F F Mg F F Mg F F Mg F F Mg F F Mg F F Mg F F Mg F F Mg F F Mg F F Mg F F Mg F F Mg F F Mg F F Mg F F Mg F F Mg F F Mg F F Mg F F Mg F F Mg F F Mg F F Mg F F Mg F F Mg F F Mg F F Mg F F Mg F F Mg F F Mg F F Mg F F Mg F", "substrate_atoms": 96, "positions_from_the_learned_potential_A": [[3.26, 1.92, 6.54], [1.18, 3.42, 6.89], [1.18, 0.41, 6.89], [0.2, 5.74, 7.86], [0.65, 7.28, 8.14], [0.65, 4.21, 8.15], [3.88, 3.43, 8.67], [3.88, 0.41, 8.67], [1.59, 4.27, 9.5], [1.59, 7.21, 9.49], [2.92, 0.36, 10.0], [2.92, 3.47, 10.0], [2.48, 1.92, 10.28], [3.5, 4.11, 11.32], [3.5, 7.38, 11.32], [1.0, 5.74, 11.89], [3.58, 1.91, 13.06], [1.08, 3.55, 13.63], [1.08, 0.28, 13.63], [2.15, 5.74, 14.65], [1.67, 7.29, 14.95], [1.67, 4.2, 14.95], [2.99, 3.38, 15.44], [2.99, 0.45, 15.44], [0.7, 4.28, 16.26], [0.7, 7.21, 16.26], [3.96, 0.37, 16.76], [3.96, 3.46, 16.76], [4.44, 1.91, 17.05], [3.37, 4.11, 18.08], [3.37, 7.38, 18.08], [1.29, 5.74, 18.65], [3.29, 1.91, 19.82], [1.2, 3.55, 20.34], [1.14, 0.3, 20.35], [0.19, 5.74, 21.39], [0.65, 7.3, 21.68], [0.65, 4.19, 21.68], [3.93, 3.36, 22.2], [3.84, 0.43, 22.22], [1.65, 4.26, 22.96], [1.65, 7.22, 22.96], [2.89, 0.4, 23.56], [2.97, 3.45, 23.54], [2.46, 1.93, 23.81], [3.5, 4.2, 24.81], [3.5, 7.29, 24.81], [1.03, 5.74, 25.12], [3.26, 9.57, 6.54], [1.18, 11.08, 6.89], [1.18, 8.07, 6.89], [0.2, 13.4, 7.86], [0.65, 14.93, 8.14], [0.65, 11.87, 8.15], [3.88, 11.09, 8.67], [3.88, 8.06, 8.67], [1.59, 11.93, 9.5], [1.59, 14.87, 9.49], [2.92, 8.02, 10.0], [2.92, 11.13, 10.0], [2.48, 9.57, 10.28], [3.5, 11.76, 11.32], [3.5, 15.04, 11.32], [1.0, 13.4, 11.89], [3.58, 9.57, 13.06], [1.08, 11.21, 13.63], [1.08, 7.94, 13.63], [2.15, 13.4, 14.65], [1.67, 14.94, 14.95], [1.67, 11.86, 14.95], [2.99, 11.03, 15.44], [2.99, 8.11, 15.44], [0.7, 11.94, 16.26], [0.7, 14.86, 16.26], [3.96, 8.03, 16.76], [3.96, 11.11, 16.76], [4.44, 9.57, 17.05], [3.37, 11.76, 18.08], [3.37, 15.04, 18.08], [1.29, 13.4, 18.65], [3.29, 9.57, 19.82], [1.14, 11.19, 20.35], [1.2, 7.94, 20.34], [0.18, 13.4, 21.39], [0.59, 14.97, 21.68], [0.59, 11.84, 21.68], [3.84, 11.06, 22.21], [3.93, 8.12, 22.21], [1.56, 11.87, 22.99], [1.56, 14.93, 22.99], [2.97, 8.04, 23.54], [2.89, 11.09, 23.56], [2.46, 9.55, 23.81], [3.38, 11.85, 24.84], [3.38, 14.95, 24.85], [0.86, 13.4, 25.06], [4.21, 2.7, 45.3], [0.23, 4.23, 44.33], [1.3, 2.7, 43.48], [3.53, 4.23, 42.87], [2.58, 2.7, 42.0], [1.65, 4.23, 41.12], [3.95, 2.7, 40.59], [0.29, 4.23, 39.7], [1.2, 2.69, 38.81], [3.49, 4.23, 38.31], [2.58, 2.7, 37.42], [1.67, 4.23, 36.52], [3.96, 2.7, 36.02], [0.29, 4.23, 35.13], [1.2, 2.69, 34.24], [3.49, 4.23, 33.74], [2.58, 2.7, 32.85], [1.65, 4.22, 31.97], [3.93, 2.69, 31.4], [0.28, 4.21, 30.56], [1.27, 2.71, 29.68], [3.62, 4.21, 29.01], [2.49, 2.7, 28.15], [1.76, 4.32, 27.38], [4.21, 5.76, 45.3], [0.23, 7.29, 44.33], [1.3, 5.76, 43.48], [3.53, 7.29, 42.87], [2.58, 5.76, 42.0], [1.65, 7.29, 41.12], [3.95, 5.76, 40.59], [0.29, 7.29, 39.7], [1.2, 5.76, 38.81], [3.49, 7.29, 38.31], [2.58, 5.76, 37.42], [1.67, 7.3, 36.52], [3.96, 5.76, 36.02], [0.29, 7.29, 35.13], [1.2, 5.76, 34.24], [3.49, 7.29, 33.74], [2.58, 5.76, 32.85], [1.65, 7.29, 31.97], [3.89, 5.76, 31.38], [0.28, 7.31, 30.56], [1.23, 5.76, 29.77], [3.62, 7.31, 29.01], [2.54, 5.76, 28.4], [1.76, 7.2, 27.38], [4.21, 8.82, 45.3], [0.23, 10.35, 44.33], [1.3, 8.82, 43.48], [3.53, 10.35, 42.87], [2.58, 8.82, 42.0], [1.65, 10.35, 41.12], [3.95, 8.82, 40.59], [0.29, 10.36, 39.7], [1.2, 8.82, 38.81], [3.49, 10.35, 38.31], [2.58, 8.82, 37.42], [1.67, 10.36, 36.52], [3.96, 8.83, 36.02], [0.29, 10.36, 35.13], [1.2, 8.82, 34.24], [3.49, 10.35, 33.74], [2.58, 8.82, 32.85], [1.65, 10.35, 31.96], [3.93, 8.83, 31.4], [0.3, 10.35, 30.53], [1.27, 8.81, 29.68], [3.64, 10.32, 28.99], [2.49, 8.81, 28.15], [1.81, 10.38, 27.31], [4.21, 11.88, 45.3], [0.23, 13.42, 44.33], [1.3, 11.89, 43.48], [3.53, 13.42, 42.87], [2.58, 11.89, 42.0], [1.65, 13.42, 41.12], [3.95, 11.89, 40.59], [0.29, 13.42, 39.7], [1.2, 11.88, 38.81], [3.49, 13.42, 38.31], [2.58, 11.89, 37.42], [1.67, 13.42, 36.52], [3.96, 11.89, 36.02], [0.29, 13.42, 35.13], [1.2, 11.88, 34.24], [3.49, 13.42, 33.74], [2.58, 11.89, 32.85], [1.66, 13.42, 31.96], [3.92, 11.89, 31.37], [0.31, 13.42, 30.54], [1.29, 11.87, 29.71], [3.68, 13.42, 28.97], [2.58, 11.84, 28.25], [1.79, 13.42, 27.45], [4.21, 14.95, 45.3], [0.23, 1.16, 44.33], [1.3, 14.95, 43.48], [3.53, 1.16, 42.87], [2.58, 14.95, 42.0], [1.65, 1.16, 41.12], [3.95, 14.95, 40.59], [0.29, 1.17, 39.7], [1.2, 14.95, 38.81], [3.49, 1.16, 38.31], [2.58, 14.95, 37.42], [1.67, 1.17, 36.52], [3.96, 14.95, 36.02], [0.29, 1.17, 35.13], [1.2, 14.95, 34.24], [3.49, 1.16, 33.74], [2.58, 14.95, 32.85], [1.65, 1.17, 31.96], [3.92, 14.95, 31.37], [0.31, 1.17, 30.53], [1.29, 14.96, 29.7], [3.64, 1.2, 28.99], [2.58, 14.99, 28.25], [1.81, 1.14, 27.31]], "relaxed_positions_A": [[3.26, 1.92, 6.54], [1.18, 3.42, 6.89], [1.18, 0.41, 6.89], [0.2, 5.74, 7.86], [0.65, 7.28, 8.14], [0.65, 4.21, 8.15], [3.88, 3.43, 8.67], [3.88, 0.41, 8.67], [1.59, 4.27, 9.5], [1.59, 7.21, 9.49], [2.92, 0.36, 10.0], [2.92, 3.47, 10.0], [2.48, 1.92, 10.28], [3.5, 4.11, 11.32], [3.5, 7.38, 11.32], [1.0, 5.74, 11.89], [3.58, 1.91, 13.06], [1.08, 3.55, 13.63], [1.08, 0.28, 13.63], [2.15, 5.74, 14.65], [1.67, 7.29, 14.95], [1.67, 4.2, 14.95], [2.99, 3.38, 15.44], [2.99, 0.45, 15.44], [0.7, 4.28, 16.26], [0.7, 7.21, 16.26], [3.96, 0.37, 16.76], [3.96, 3.46, 16.76], [4.44, 1.91, 17.05], [3.37, 4.11, 18.08], [3.37, 7.38, 18.08], [1.29, 5.74, 18.65], [3.29, 1.91, 19.82], [1.18, 3.55, 20.38], [1.14, 0.29, 20.38], [0.15, 5.74, 21.43], [0.63, 7.3, 21.71], [0.63, 4.19, 21.71], [3.91, 3.36, 22.24], [3.86, 0.45, 22.26], [1.62, 4.28, 23.0], [1.62, 7.21, 23.0], [2.89, 0.4, 23.58], [2.93, 3.44, 23.56], [2.41, 1.93, 23.82], [3.46, 4.18, 24.85], [3.46, 7.3, 24.85], [0.95, 5.74, 25.13], [3.26, 9.57, 6.54], [1.18, 11.08, 6.89], [1.18, 8.07, 6.89], [0.2, 13.4, 7.86], [0.65, 14.93, 8.14], [0.65, 11.87, 8.15], [3.88, 11.09, 8.67], [3.88, 8.06, 8.67], [1.59, 11.93, 9.5], [1.59, 14.87, 9.49], [2.92, 8.02, 10.0], [2.92, 11.13, 10.0], [2.48, 9.57, 10.28], [3.5, 11.76, 11.32], [3.5, 15.04, 11.32], [1.0, 13.4, 11.89], [3.58, 9.57, 13.06], [1.08, 11.21, 13.63], [1.08, 7.94, 13.63], [2.15, 13.4, 14.65], [1.67, 14.94, 14.95], [1.67, 11.86, 14.95], [2.99, 11.03, 15.44], [2.99, 8.11, 15.44], [0.7, 11.94, 16.26], [0.7, 14.86, 16.26], [3.96, 8.03, 16.76], [3.96, 11.11, 16.76], [4.44, 9.57, 17.05], [3.37, 11.76, 18.08], [3.37, 15.04, 18.08], [1.29, 13.4, 18.65], [3.29, 9.57, 19.82], [1.14, 11.2, 20.38], [1.18, 7.94, 20.38], [0.14, 13.4, 21.44], [0.59, 14.96, 21.71], [0.59, 11.84, 21.71], [3.86, 11.04, 22.25], [3.91, 8.12, 22.24], [1.58, 11.9, 23.0], [1.58, 14.9, 23.0], [2.93, 8.04, 23.56], [2.89, 11.08, 23.58], [2.41, 9.56, 23.82], [3.38, 11.84, 24.88], [3.38, 14.97, 24.88], [0.83, 13.4, 25.04], [4.24, 2.69, 45.22], [0.27, 4.23, 44.26], [1.34, 2.7, 43.41], [3.56, 4.23, 42.8], [2.62, 2.69, 41.93], [1.69, 4.23, 41.04], [3.99, 2.7, 40.52], [0.33, 4.23, 39.63], [1.24, 2.69, 38.74], [3.53, 4.23, 38.23], [2.62, 2.7, 37.34], [1.71, 4.23, 36.45], [3.99, 2.7, 35.95], [0.33, 4.23, 35.06], [1.24, 2.69, 34.17], [3.53, 4.23, 33.67], [2.62, 2.7, 32.77], [1.68, 4.22, 31.91], [3.97, 2.69, 31.33], [0.33, 4.21, 30.48], [1.33, 2.71, 29.63], [3.67, 4.21, 28.94], [2.52, 2.71, 28.08], [1.74, 4.33, 27.37], [4.24, 5.76, 45.22], [0.27, 7.29, 44.26], [1.34, 5.76, 43.41], [3.56, 7.29, 42.8], [2.62, 5.76, 41.93], [1.69, 7.29, 41.04], [3.99, 5.76, 40.52], [0.33, 7.29, 39.63], [1.24, 5.76, 38.74], [3.53, 7.29, 38.23], [2.62, 5.76, 37.34], [1.71, 7.29, 36.45], [3.99, 5.76, 35.95], [0.33, 7.29, 35.06], [1.24, 5.76, 34.17], [3.53, 7.29, 33.67], [2.62, 5.76, 32.77], [1.68, 7.3, 31.91], [3.93, 5.76, 31.31], [0.33, 7.31, 30.48], [1.3, 5.76, 29.73], [3.66, 7.31, 28.94], [2.59, 5.76, 28.32], [1.74, 7.19, 27.37], [4.24, 8.82, 45.22], [0.27, 10.35, 44.26], [1.34, 8.82, 43.41], [3.56, 10.35, 42.8], [2.62, 8.82, 41.93], [1.69, 10.35, 41.04], [3.99, 8.82, 40.52], [0.33, 10.35, 39.63], [1.24, 8.82, 38.74], [3.53, 10.35, 38.23], [2.62, 8.82, 37.34], [1.71, 10.36, 36.45], [3.99, 8.82, 35.95], [0.33, 10.35, 35.06], [1.24, 8.82, 34.17], [3.53, 10.35, 33.67], [2.62, 8.82, 32.77], [1.68, 10.35, 31.9], [3.97, 8.83, 31.33], [0.35, 10.35, 30.45], [1.32, 8.81, 29.63], [3.67, 10.32, 28.93], [2.52, 8.81, 28.08], [1.78, 10.37, 27.29], [4.24, 11.88, 45.22], [0.27, 13.42, 44.26], [1.34, 11.89, 43.41], [3.56, 13.42, 42.8], [2.62, 11.88, 41.93], [1.69, 13.42, 41.04], [3.99, 11.88, 40.52], [0.33, 13.42, 39.63], [1.24, 11.88, 38.74], [3.53, 13.41, 38.23], [2.62, 11.89, 37.34], [1.71, 13.42, 36.45], [3.99, 11.89, 35.95], [0.33, 13.42, 35.06], [1.24, 11.88, 34.17], [3.53, 13.41, 33.67], [2.62, 11.89, 32.77], [1.68, 13.42, 31.9], [3.96, 11.89, 31.31], [0.36, 13.42, 30.45], [1.34, 11.88, 29.65], [3.73, 13.42, 28.89], [2.61, 11.84, 28.16], [1.8, 13.42, 27.41], [4.24, 14.95, 45.22], [0.27, 1.16, 44.26], [1.34, 14.95, 43.41], [3.56, 1.16, 42.8], [2.62, 14.95, 41.93], [1.69, 1.16, 41.04], [3.99, 14.95, 40.52], [0.33, 1.16, 39.63], [1.24, 14.95, 38.74], [3.53, 1.16, 38.23], [2.62, 14.95, 37.34], [1.71, 1.17, 36.45], [3.99, 14.95, 35.95], [0.33, 1.16, 35.06], [1.24, 14.95, 34.17], [3.53, 1.16, 33.67], [2.62, 14.95, 32.77], [1.68, 1.17, 31.9], [3.96, 14.95, 31.31], [0.35, 1.17, 30.45], [1.34, 14.96, 29.65], [3.67, 1.2, 28.93], [2.61, 15.0, 28.16], [1.78, 1.15, 27.29]], "largest_force_eV_per_A": 0.035}, "run_times": ["structure search with the learned potential PET-MAD and D3 (216 atoms): 448 s on 16 vCPUs (AMD EPYC).", "r²SCAN+rVV10 potentials and edges of a bulk crystal in our DFT code, 2 runs (6 to 32 atoms): 3 to 9 s each on 16 vCPUs (AMD EPYC).", "HSE06 band edges of a bulk crystal in our DFT code (32 atoms): 20 s on 60 vCPUs (Intel Xeon).", "HSE06 band edges of a bulk crystal in our DFT code (6 atoms): 5 s on 16 vCPUs (Intel Xeon).", "r²SCAN+rVV10 relaxation of a slab in our DFT code, 3 runs (96 to 216 atoms): 77 to 1,106 s each on 16 vCPUs (AMD EPYC, Intel Xeon).", "r²SCAN+rVV10 single point of a slab in our DFT code, 3 runs (96 to 216 atoms): 43 to 321 s each on 16 vCPUs (AMD EPYC)."]}